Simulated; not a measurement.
{"material": "P2/c Lu₂WO₆(001) on P3₁21 Te(10-10)", "family": "junctions of semiconductors and insulators", "design": {"substrate": "Te", "film": "Lu2WO6", "fit": 1}, "method": "One abrupt interface between two stoichiometric slabs in vacuum, at 0 K, with the film strained to the substrate. Indices are on the axes of each space group's standard setting. Each crystal was relaxed beforehand in r²SCAN+rVV10 in VASP. The learned potential PET-MAD ranked its faces and endings, and with D3 chose the arrangement, and but for magnetic metals and some other magnets set the film's thinning and inner displacements and each slab's far face, which DFT holds as they are. r²SCAN+rVV10 in our DFT code (PAW, 480 eV, dipole correction) relaxed up to 6 Å on each side of the interface, and the same atoms of each slab alone, for up to three pairs of endings. The values are those of the pair with the highest work of separation less the cost of its two cuts, which is the potential's less what the bare slabs gain in DFT. Band edges are those of the unstrained bulk crystals in HSE06, plus any spin–orbit shift from r²SCAN in VASP, lined up by the atoms' potentials in each slab's middle, and followed to the interface along any field there.", "check_against_measurements": {"summary": "The valence offsets were compared with published measurements on 103 pairs, whatever face was measured, and the conduction offsets on 40, many of them derived from measured gaps. They were 0.91 and 0.93 eV off (root mean square). Half of the valence offsets were within 0.38 eV, but 19 missed by over 1 eV, and the worst by 3.9 eV. Sorted afterwards, those with a face that is said to be made neutral by a partly filled plane, or with a warning of a field, did no better than predicting no change, and those with a gap of over 6 eV were about 1.2 eV off. The work and the dipole are unchecked. About a fifth of the library was added after this comparison: most of its magnets, ordered alloys and semimetals, every crystal of over 24 atoms, and those with Pr, Nd or a noble gas.", "properties": {"valence offset": {"bar": "missed, with a mean error in a change of 0.92 eV, against a bar of 0.35 and 1.76 for predicting no change", "least_change_taken_as_resolved": "0.95 eV"}, "conduction offset": {"bar": "missed, with a mean error in a change of 0.70 eV, against a bar of 0.35 and 1.42 for predicting no change", "least_change_taken_as_resolved": "0.95 eV"}}}, "known_limit": "Where our DFT code holds a lanthanide's 4f shell in the core, it uses pslibrary's PAW files with an added f projector. That projector was set by agreement with VASP, so a repeat in VASP isn't wholly independent.", "warnings": ["The 4f electrons of Lu are held in the core, as for a trivalent atom, by pslibrary's PAW files with an added f projector that was set by agreement with VASP.", "Only those faces of Lu₂WO₆ that have small cells were tried, so it may have one of lower energy.", "Nothing tests how far the two crystals would react in time, or whether this interface could be grown. Other faces, endings or oxygen contents can give very different values."], "caution": "Some of these results are doubtful; see the notes after them.", "substrate": {"formula": "Te", "space_group": "P3_121", "lattice_lengths_A": [4.467, 4.467, 5.95], "face": "(10-10)", "cells_in_the_ending": 1, "outer_planes_before_relaxing": "Te, Te at 1.0 Å, Te at 2.1 Å", "hse06_gap_eV": 0.41, "r2scan_rvv10_gap_without_spin_orbit_coupling_eV": 0.34, "spin_orbit_coupling_included": true, "bare_ionisation_energy_eV": 4.7, "bare_electron_affinity_eV": 4.29}, "film": {"formula": "Lu2WO6", "space_group": "P2/c", "lattice_lengths_A": [7.454, 5.209, 11.105], "face": "(001)", "cells_in_the_ending": 1, "outer_planes_before_relaxing": "O, LuO at 1.3 Å, WO₂ at 1.7 Å, Lu₂O₂ at 3.1 Å (the cut goes through a plane of LuO₂, and leaves it partly filled, with O)", "on_the_relaxed_bare_face": "each element's outermost atom lies at a depth of 0.0 Å for O, 1.5 Å for Lu and 1.5 Å for W", "note": "The lattice lengths are the unstrained crystal's, and the bare levels the strained film's.", "hse06_gap_eV": 4.74, "r2scan_rvv10_gap_without_spin_orbit_coupling_eV": 3.73, "spin_orbit_coupling_included": true, "bare_ionisation_energy_eV": 8.1, "bare_electron_affinity_eV": 3.36}, "fit": "2 cells of Lu₂WO₆(001) on 3 of Te(10-10), with [100] along [1-21-3], in 79.7 Å² and 198 atoms; the film is strained by +4.7% and −1.9% in the plane and −1.0% along its normal", "values": {"valence_offset_eV": -3.05, "conduction_offset_eV": 1.28, "work_of_separation_J_per_m2": 0.4, "shortest_distance_across_A": 2.79, "interface_dipole_eV": 0.34, "alignment": "straddling (type I), with the lower conduction edge in Te and the higher valence edge in Te"}, "standard_errors": {}, "definitions": {"valence_offset_eV": "The film's valence edge less the substrate's.", "conduction_offset_eV": "The film's conduction edge less the substrate's.", "work_of_separation_J_per_m2": "The energy to part the interface into two relaxed slabs, with the film still strained.", "shortest_distance_across_A": "The shortest distance between an atom of the substrate and one of the film.", "interface_dipole_eV": "How far joining raises the film's levels against the substrate's, from where a common vacuum level puts them."}, "search": ["the learned potential PET-MAD, with D3's dispersion, relaxed 32 placings of 2 pairs of endings, and has a work of separation of 0.44 J/m² for this one", "Te ends, before relaxing and in one cell of its face, in Te, Te at 1.0 Å, Te at 2.1 Å", "Lu₂WO₆ ends, before relaxing and in one cell of its face, in O, LuO at 1.3 Å, WO₂ at 1.7 Å, Lu₂O₂ at 3.1 Å (the cut goes through a plane of LuO₂, and leaves it partly filled, with O)"], "other_endings": ["in the same DFT with Lu₂WO₆ ending in LuO₂, WO₂ at 0.6 Å, Lu₂O₂ at 2.0 Å, O₂ at 2.4 Å, which ranks 0.03 J/m² behind: valence offset −3.41 eV, conduction offset +0.92 eV, dipole −0.16 eV and work of separation 0.50 J/m², with a bare ionisation energy of 7.96 eV for Lu₂WO₆ and O–Te nearest across (its joined cell's furthest atom, of Te, moved 0.60 Å)"], "bonding": "shortest distance across 2.79 Å (O–Te, the film's atom first); contacts within 1.17 times their covalent radii and 0.7 Å of both atoms' shortest: Lu–Te 2.5 per nm² at 3.26–3.63 Å", "structure": {"cell_A": [[4.467, 5.95, 0.0], [-8.933, 5.95, 0.0], [0.0, 0.0, 60.48]], "symbols": "Te Te Te Te Te Te Te Te Te Te Te Te Te Te Te Te Te Te Te Te Te Te Te Te Te Te Te Te Te Te Te Te Te Te Te Te Te Te Te Te Te Te Te Te Te Te Te Te Te Te Te Te Te Te O O Lu O W O O O Lu Lu O O W O O Lu O O O O Lu O W O O O Lu Lu O O W O O Lu O O O O Lu O W O O O Lu Lu O O W O O Lu O O O O Lu O W O O O Lu Lu O O O W O Lu O O O O Lu O W O O O Lu Lu O O W O O Lu O O O O Lu O W O O O Lu Lu O O W O O Lu O O O O Lu O W O O O Lu Lu O O W O O Lu O O O O Lu O W O O O Lu Lu O O O W O Lu O O", "substrate_atoms": 54, "positions_from_the_learned_potential_A": [[-1.72, 5.84, 7.61], [-3.4, 7.85, 8.52], [-1.65, 9.83, 9.63], [-3.89, 5.94, 11.53], [-1.18, 7.93, 12.54], [-3.87, 9.92, 13.57], [-1.64, 5.95, 15.38], [-3.42, 7.93, 16.41], [-1.64, 9.92, 17.43], [-3.87, 5.95, 19.25], [-1.18, 7.93, 20.28], [-3.87, 9.92, 21.3], [-1.64, 5.95, 23.12], [-3.42, 7.93, 24.14], [-1.65, 9.94, 25.18], [-3.85, 6.05, 27.07], [-1.19, 7.98, 28.07], [-3.99, 10.06, 28.9], [-6.18, 5.84, 7.61], [1.07, 1.9, 8.52], [2.82, 3.88, 9.63], [-8.36, 5.94, 11.53], [-5.65, 7.93, 12.54], [0.59, 3.97, 13.57], [-6.11, 5.95, 15.38], [1.05, 1.98, 16.41], [2.83, 3.97, 17.43], [-8.34, 5.95, 19.25], [-5.65, 7.93, 20.28], [0.59, 3.97, 21.3], [-6.11, 5.95, 23.12], [1.05, 1.98, 24.14], [2.79, 3.96, 25.16], [-8.53, 6.05, 26.93], [-5.68, 7.97, 28.19], [0.57, 3.97, 29.05], [2.75, 5.84, 7.61], [1.07, 7.85, 8.52], [-1.65, 3.88, 9.63], [0.57, 5.94, 11.53], [-1.18, 1.98, 12.54], [-3.87, 3.97, 13.57], [2.83, 5.95, 15.38], [1.05, 7.93, 16.41], [-1.64, 3.97, 17.43], [0.59, 5.95, 19.25], [-1.18, 1.98, 20.28], [-3.87, 3.97, 21.3], [2.83, 5.95, 23.12], [1.05, 7.93, 24.14], [-1.63, 3.97, 25.21], [0.52, 6.14, 26.97], [-1.24, 2.09, 28.12], [-3.97, 4.17, 29.12], [3.22, 4.96, 52.87], [-0.72, 5.32, 51.71], [-7.33, 7.31, 51.38], [1.58, 3.47, 51.34], [-5.41, 10.13, 51.39], [-3.66, 11.08, 51.31], [-6.26, 6.55, 49.82], [2.73, 5.29, 49.99], [2.07, 7.36, 49.58], [0.31, 4.28, 49.86], [0.34, 1.79, 49.65], [-4.35, 9.36, 49.43], [-7.39, 7.39, 48.16], [-8.0, 5.66, 48.13], [1.43, 3.47, 48.14], [-5.49, 10.41, 47.91], [-1.16, 4.63, 47.69], [2.76, 6.61, 47.55], [0.91, 1.62, 46.44], [-4.14, 9.65, 46.29], [0.2, 3.72, 46.17], [2.15, 4.78, 45.89], [2.13, 6.8, 45.81], [-1.75, 2.59, 45.82], [-0.86, 4.81, 44.59], [3.54, 6.34, 44.54], [-7.5, 6.75, 44.35], [-5.46, 9.93, 44.32], [0.96, 2.98, 44.14], [1.17, 7.43, 44.09], [0.08, 4.13, 42.88], [-1.4, 3.03, 42.86], [2.02, 4.77, 42.79], [2.65, 6.86, 42.51], [-4.87, 8.84, 42.4], [0.45, 0.93, 42.27], [0.42, 3.67, 41.11], [1.27, 7.65, 40.98], [2.68, 3.69, 40.87], [3.31, 5.77, 40.59], [-8.15, 6.41, 40.5], [-6.66, 7.51, 40.52], [-4.77, 9.07, 39.29], [-0.09, 1.61, 39.24], [-0.57, 3.8, 39.04], [1.86, 6.56, 39.06], [1.8, 4.2, 38.84], [-7.2, 5.73, 38.78], [-5.73, 9.69, 37.57], [-6.31, 7.95, 37.56], [3.18, 5.77, 37.49], [-8.27, 6.82, 37.21], [0.54, 6.84, 37.08], [-0.05, 2.97, 36.95], [2.56, 3.93, 35.83], [-6.91, 5.93, 35.66], [1.9, 6.08, 35.49], [-0.57, 1.14, 35.23], [-0.64, 3.16, 35.2], [-0.05, 4.89, 35.25], [0.76, 7.15, 33.96], [0.57, 2.82, 33.72], [-5.72, 9.11, 33.8], [-8.34, 6.27, 33.53], [2.58, 5.25, 33.39], [-1.75, 4.0, 33.52], [0.09, 5.47, 32.1], [1.79, 6.39, 32.04], [-0.73, 1.13, 32.08], [-0.72, 3.21, 31.9], [-7.35, 5.19, 31.69], [2.1, 5.66, 30.49], [-1.25, 7.94, 52.87], [-5.19, 8.3, 51.71], [-2.87, 4.34, 51.38], [-2.89, 6.45, 51.34], [-0.94, 7.16, 51.39], [0.81, 8.1, 51.31], [-1.79, 3.58, 49.82], [-1.73, 8.26, 49.99], [-2.4, 10.33, 49.58], [-4.16, 7.26, 49.86], [-4.13, 4.77, 49.65], [0.12, 6.38, 49.43], [-2.93, 4.42, 48.16], [-3.53, 2.69, 48.13], [-3.03, 6.45, 48.14], [-1.02, 7.43, 47.91], [-5.62, 7.6, 47.69], [-1.7, 9.59, 47.55], [-3.55, 4.6, 46.44], [0.32, 6.68, 46.29], [-4.26, 6.7, 46.17], [-2.32, 7.75, 45.89], [-2.34, 9.78, 45.81], [-6.22, 5.57, 45.82], [-5.33, 7.78, 44.59], [-0.93, 9.32, 44.54], [-3.03, 3.77, 44.35], [-0.99, 6.96, 44.32], [-3.51, 5.96, 44.14], [-3.3, 10.4, 44.09], [-4.38, 7.1, 42.88], [-5.86, 6.01, 42.86], [-2.44, 7.75, 42.79], [-1.81, 9.83, 42.51], [-0.4, 5.87, 42.4], [-4.01, 3.9, 42.27], [-4.05, 6.64, 41.11], [-3.19, 10.63, 40.98], [-1.78, 6.66, 40.87], [-1.16, 8.75, 40.59], [-3.68, 3.44, 40.5], [-2.2, 4.53, 40.52], [-0.3, 6.09, 39.29], [-4.56, 4.58, 39.24], [-5.04, 6.77, 39.04], [-2.6, 9.54, 39.06], [-2.67, 7.18, 38.84], [-2.73, 2.76, 38.78], [-1.26, 6.72, 37.57], [-1.84, 4.97, 37.56], [-1.28, 8.74, 37.49], [-3.8, 3.85, 37.21], [-3.93, 9.82, 37.08], [-4.52, 5.95, 36.95], [-1.91, 6.89, 35.84], [-2.43, 2.99, 35.65], [-2.58, 9.04, 35.51], [-5.04, 4.09, 35.26], [-5.13, 6.12, 35.21], [-4.55, 7.86, 35.25], [-3.72, 10.1, 33.94], [-3.92, 5.78, 33.73], [-1.2, 6.15, 33.82], [-3.82, 3.31, 33.6], [-1.94, 8.19, 33.49], [-6.26, 6.94, 33.52], [-4.45, 8.4, 32.12], [-2.69, 9.32, 32.14], [-5.24, 4.06, 32.22], [-5.2, 6.16, 31.93], [-2.9, 2.27, 31.69], [-2.38, 8.46, 30.68]], "relaxed_positions_A": [[-1.72, 5.84, 7.61], [-3.4, 7.85, 8.52], [-1.65, 9.83, 9.63], [-3.89, 5.94, 11.53], [-1.18, 7.93, 12.54], [-3.87, 9.92, 13.57], [-1.64, 5.95, 15.38], [-3.42, 7.93, 16.41], [-1.64, 9.92, 17.43], [-3.87, 5.95, 19.25], [-1.18, 7.93, 20.28], [-3.87, 9.92, 21.3], [-1.64, 5.95, 23.12], [-3.42, 7.93, 24.14], [-1.62, 9.94, 25.17], [-3.82, 6.04, 27.07], [-1.28, 7.99, 27.98], [-4.03, 10.03, 28.88], [-6.18, 5.84, 7.61], [1.07, 1.9, 8.52], [2.82, 3.88, 9.63], [-8.36, 5.94, 11.53], [-5.65, 7.93, 12.54], [0.59, 3.97, 13.57], [-6.11, 5.95, 15.38], [1.05, 1.98, 16.41], [2.83, 3.97, 17.43], [-8.34, 5.95, 19.25], [-5.65, 7.93, 20.28], [0.59, 3.97, 21.3], [-6.11, 5.95, 23.12], [1.05, 1.98, 24.14], [2.8, 3.99, 25.15], [-8.47, 6.01, 26.91], [-5.71, 7.96, 28.1], [0.52, 3.95, 28.98], [2.75, 5.84, 7.61], [1.07, 7.85, 8.52], [-1.65, 3.88, 9.63], [0.57, 5.94, 11.53], [-1.18, 1.98, 12.54], [-3.87, 3.97, 13.57], [2.83, 5.95, 15.38], [1.05, 7.93, 16.41], [-1.64, 3.97, 17.43], [0.59, 5.95, 19.25], [-1.18, 1.98, 20.28], [-3.87, 3.97, 21.3], [2.83, 5.95, 23.12], [1.05, 7.93, 24.14], [-1.62, 3.99, 25.19], [0.49, 6.11, 26.94], [-1.27, 2.05, 28.02], [-4.03, 4.18, 29.11], [3.22, 4.96, 52.82], [-0.72, 5.32, 51.66], [-7.33, 7.31, 51.32], [1.58, 3.47, 51.28], [-5.4, 10.13, 51.33], [-3.66, 11.07, 51.25], [-6.25, 6.55, 49.76], [2.74, 5.28, 49.94], [2.07, 7.35, 49.53], [0.31, 4.28, 49.81], [0.34, 1.79, 49.6], [-4.34, 9.36, 49.37], [-7.39, 7.39, 48.1], [-7.99, 5.66, 48.08], [1.44, 3.47, 48.08], [-5.48, 10.41, 47.85], [-1.16, 4.62, 47.64], [2.77, 6.61, 47.5], [0.92, 1.62, 46.38], [-4.14, 9.65, 46.24], [0.21, 3.72, 46.11], [2.15, 4.77, 45.83], [2.13, 6.8, 45.75], [-1.75, 2.59, 45.76], [-0.86, 4.81, 44.54], [3.54, 6.34, 44.48], [-7.5, 6.74, 44.29], [-5.46, 9.93, 44.27], [0.96, 2.98, 44.09], [1.17, 7.42, 44.04], [0.09, 4.13, 42.82], [-1.39, 3.03, 42.8], [2.03, 4.77, 42.74], [2.66, 6.85, 42.46], [-4.87, 8.84, 42.35], [0.45, 0.92, 42.21], [0.42, 3.66, 41.06], [1.28, 7.65, 40.93], [2.69, 3.68, 40.81], [3.31, 5.77, 40.54], [-8.14, 6.41, 40.45], [-6.66, 7.51, 40.47], [-4.76, 9.07, 39.23], [-0.09, 1.61, 39.18], [-0.57, 3.79, 38.98], [1.86, 6.56, 39.0], [1.8, 4.2, 38.78], [-7.2, 5.73, 38.73], [-5.73, 9.69, 37.52], [-6.31, 7.95, 37.51], [3.19, 5.77, 37.43], [-8.27, 6.82, 37.16], [0.54, 6.84, 37.03], [-0.05, 2.97, 36.89], [2.57, 3.93, 35.77], [-6.93, 5.95, 35.62], [1.91, 6.06, 35.44], [-0.57, 1.14, 35.19], [-0.65, 3.17, 35.15], [-0.02, 4.89, 35.21], [0.78, 7.15, 33.95], [0.56, 2.82, 33.68], [-5.69, 9.11, 33.77], [-8.35, 6.26, 33.5], [2.61, 5.24, 33.36], [-1.75, 4.03, 33.5], [0.1, 5.46, 32.1], [1.8, 6.4, 32.02], [-0.73, 1.15, 32.08], [-0.73, 3.22, 31.9], [-7.35, 5.19, 31.68], [2.09, 5.74, 30.45], [-1.24, 7.94, 52.82], [-5.19, 8.29, 51.66], [-2.86, 4.34, 51.32], [-2.89, 6.44, 51.28], [-0.94, 7.16, 51.33], [0.81, 8.1, 51.25], [-1.79, 3.58, 49.76], [-1.73, 8.26, 49.94], [-2.4, 10.33, 49.53], [-4.16, 7.26, 49.81], [-4.12, 4.76, 49.6], [0.12, 6.38, 49.37], [-2.92, 4.42, 48.1], [-3.53, 2.68, 48.08], [-3.03, 6.44, 48.08], [-1.02, 7.43, 47.85], [-5.62, 7.6, 47.64], [-1.7, 9.59, 47.5], [-3.55, 4.59, 46.38], [0.33, 6.67, 46.24], [-4.26, 6.7, 46.11], [-2.31, 7.75, 45.83], [-2.33, 9.77, 45.75], [-6.22, 5.57, 45.76], [-5.33, 7.78, 44.54], [-0.92, 9.32, 44.48], [-3.03, 3.77, 44.29], [-0.99, 6.95, 44.27], [-3.5, 5.96, 44.09], [-3.29, 10.4, 44.04], [-4.38, 7.1, 42.82], [-5.86, 6.01, 42.8], [-2.44, 7.75, 42.74], [-1.81, 9.83, 42.46], [-0.4, 5.86, 42.35], [-4.01, 3.9, 42.21], [-4.04, 6.64, 41.06], [-3.19, 10.63, 40.93], [-1.78, 6.66, 40.81], [-1.15, 8.75, 40.54], [-3.68, 3.44, 40.45], [-2.2, 4.53, 40.47], [-0.3, 6.09, 39.23], [-4.55, 4.58, 39.18], [-5.03, 6.77, 38.98], [-2.6, 9.53, 39.0], [-2.67, 7.17, 38.78], [-2.73, 2.76, 38.73], [-1.26, 6.72, 37.52], [-1.84, 4.97, 37.51], [-1.28, 8.74, 37.43], [-3.8, 3.84, 37.16], [-3.92, 9.82, 37.03], [-4.52, 5.95, 36.89], [-1.91, 6.89, 35.78], [-2.44, 3.01, 35.6], [-2.57, 9.03, 35.47], [-5.05, 4.1, 35.22], [-5.14, 6.13, 35.16], [-4.54, 7.86, 35.2], [-3.71, 10.09, 33.93], [-3.94, 5.77, 33.68], [-1.15, 6.16, 33.79], [-3.82, 3.32, 33.57], [-1.93, 8.17, 33.47], [-6.27, 6.95, 33.49], [-4.45, 8.4, 32.1], [-2.69, 9.3, 32.13], [-5.25, 4.06, 32.21], [-5.23, 6.13, 31.92], [-2.89, 2.3, 31.7], [-2.35, 8.44, 30.67]], "largest_force_eV_per_A": 0.066}, "notes_on_the_results": {"warnings": ["Lu₂WO₆'s bare levels, and so the dipole, are those of its partly filled plane, and may be far from a real surface's. So may the line-up, where the crystals hardly bond."]}, "run_times": ["structure search with the learned potential PET-MAD and D3 (198 atoms): 695 s on 16 vCPUs (AMD EPYC).", "r²SCAN+rVV10 potentials and edges of a bulk crystal in our DFT code (3 atoms): 4 s on 16 vCPUs (AMD EPYC).", "HSE06 band edges of a bulk crystal in our DFT code (3 atoms): 7 s on 16 vCPUs (AMD EPYC).", "r²SCAN+rVV10 potentials and edges of a bulk crystal in our DFT code (36 atoms): 31 s on 16 vCPUs (AMD EPYC).", "HSE06 band edges of a bulk crystal in our DFT code (36 atoms): 98 s on 60 vCPUs (AMD EPYC).", "r²SCAN+rVV10 relaxation of a slab in our DFT code, 5 runs (144 to 198 atoms): 766 to 8,470 s each on 16 vCPUs (Intel Xeon).", "r²SCAN+rVV10 single point of a slab in our DFT code, 4 runs (144 to 198 atoms): 478 to 4,014 s each on 16 vCPUs (Intel Xeon).", "r²SCAN+rVV10 relaxation of a slab in our DFT code (54 atoms): 127 s on 16 vCPUs (Intel Xeon).", "r²SCAN+rVV10 single point of a slab in our DFT code (54 atoms): 49 s on 16 vCPUs (Intel Xeon)."]}